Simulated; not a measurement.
{"film": "amorphous In–Ga–Zn oxide (In:Ga:Zn = 2:1:2)", "defect": "one Cl in place of an O", "method": "Plane-wave PAW DFT in our DFT code, at the one k-point (¼, ¼, ¼) and at the film's own fixed lattice. r²SCAN found the structures, with the middle of a smooth cutoff at 330 eV in the searches and then at 540 eV. HSE06, DD-PBE0 and HISS are single points at those structures, at 510 eV. DD-PBE0 has 1/ε∞ = 0.265 of exact exchange, by the film's calculated ε∞, and HISS is a double range-separated hybrid. An even number of electrons was relaxed without spin, and then tested for a lower magnetic state in r²SCAN, but not in the hybrids. \"HSE06, relaxed\" is no single point, but has each structure converged again in HSE06. At each charge DFT relaxed starting structures about the site. Where a first round of those gave a form of the wanted sort, with an even number of electrons, a learned potential proposed more. The lowest form of that sort was taken, which needn't be the lowest in the cell. Where hops were searched, it then settled, step by step, into any lower minimum that it reaches with its charge kept, either over less than 0.2 eV or, if that minimum is no hop away, by a way no higher than its lowest hop. The film wasn't annealed about it. At +1 it's the ion Cl⁻ at the chosen O's site, or within 2.5 Å of it. At −1, r²SCAN searched for a form that traps two further electrons on metals, of which one lies within 4.2 Å of that site or of the ion. Where there is none, or the level (+1/−1) lies over the conduction edge, it's a shallow donor as far as this search shows, and any such trap is at most metastable. Its starts had the ion at or beside its site, so that form and level are for an ion that has had no time to diffuse away. Parting into a neutral vacancy and a distant ion is often lower, and is estimated apart, where both were calculated. That adds the vacancy's formation energy to that of the added ion that is its cell's lowest in r²SCAN, with no interaction or barrier. Charge 0 wasn't searched, since all three traps of one electron that we tested gave it to the band in a larger cell. A hop moves the defect by over 1.5 Å, or changes which anions are bonded to each other. It keeps its charge all the way, and in r²SCAN has a barrier back of at least 0.15 eV. Ways on which the charge leaves for a band weren't aimed at, and don't count. A move of under 2.5 Å counts only if the ion both loses a metal and gains one. Changing places with an O was hardly searched. A hop may only cross the void that it's in, and leaving that can take several times as much, so the lowest doesn't show how mobile it is. Its hops were aimed at places between the film's atoms. Most leave its own site vacant, though an O may move in. Those by way of a second vacancy, which may be far lower, weren't searched. A hop's barrier is r²SCAN's highest saddle over the start, with no zero-point energy or correction for images. Where it has several, those within 0.1 eV of that one were tested too, and some lower ones, as where its prefactor is large. Its rate adds the waiting time over any of them that lengthens the wait by a quarter or more in some method. An untested one may still be the slowest. A rate is along that one way, and counts no time in any minimum but the start. A hop's end may fall further. A single hop may be undone, so these aren't the activation energies of diffusion. Rates are from harmonic transition-state theory with quantum modes and no thermal expansion, times Skodje and Truhlar's tunnelling factor for a parabolic barrier. A prefactor is one saddle's rate divided by exp(−barrier/kT), so it includes the zero-point energy, which the barrier leaves out. Every method's rate has r²SCAN's prefactor, in which any other mode within 15 cm⁻¹ of zero counts as 15. A hop is a site's lowest of its sort in r²SCAN, even where the defect would sooner ionise. A site has no value where none of that sort was converged, and may have none where its search suggests a lower one, so those that have one needn't be typical. Nor has it one in a method in which the hop is shallow, with a filled level at its start or a counted saddle over the conduction edge or within 0.3 eV of it. Of a site's hops that end with the same sort of bonds among anions, only the lowest counts, and none does where a lower way was left unjoined. Two sites that lead to one form and hop count once. Each quantity is over the sites that have it in all the methods shown, if there are at least four, and a method that lacks over a fifth of its sites isn't shown. Any groups are by the metals about the defect's anion at the start.", "film's_making": "The film is modelled by 7 cubic, periodic and stoichiometric cells of 161 atoms, with no surface and no hydrogen of their own. A learned potential cooled each from a melt, at 10 K/ps from 1,900 to 700 K, at no pressure. 1 more of this film's cells was dropped for beginning to crystallise. r²SCAN relaxed the cells to zero pressure, though a cube keeps a shear stress of about 1 GPa, and aged them: it put a vacancy (neutral, and +2) or a proton at each O, or a hydride beside each metal atom, relaxed, undid that and relaxed again, and kept any form that was over 0.04 eV lower with no O–O or metal–metal bond. A wider search can still find lower ones. A sputtered or ALD film isn't made so, and its structure may differ.", "known_errors": {"hops": "At 14 sites of seven such defects in two compositions, r²SCAN's search was repeated with about twice the starts and paths. Two, of F and Cl in an O's place, found lower starts and hadn't ended. Of the others' 14 lowest barriers, eight stayed within 0.05 eV, and six fell, by 3 to 23%, so a lower hop is often missed. Converged again in cells four times as large, in r²SCAN at the lower cutoff, 13 barriers moved by 0.06 eV (root mean square; 4% of their mean), and one of them by about 20%. Another, which moves 26 atoms, didn't converge there. At the same structures, 94 r²SCAN barriers, none of them O₂'s, differed in VASP by 0.05 eV (root mean square; 4% of their mean), and the oxide ion's by 9%. Against the RPA at the same structures, 131 barriers of F, Cl, N₂ and the oxide ion differed by 8% in r²SCAN, 4% in HSE06, 5% in DD-PBE0 and 14% in HISS (root mean squares, over their mean of 1.3 eV). These defects' prefactors weren't tested, and nor was the harmonic approximation."}, "lab_check": {"hops": "We know of no measured barrier or rate that is surely this defect's, so these values are unchecked."}, "density_g/cm³": 6.03, "sites": "7 in 7 cells, each an O that was chosen at random, apart from its cell's others", "sites_at_which_a_hop_was_found,_by_charge": {"+1": 7}, "the barrier of the lowest hop found at charge +1 (Cl moves to another place), in eV": {"sites": 5, "mean": {"r²SCAN": 1.73, "HSE06": 1.7, "DD-PBE0": 1.69, "HISS": 1.69, "HSE06, relaxed": 1.69}, "standard_deviation": {"r²SCAN": 0.88, "HSE06": 0.89, "DD-PBE0": 0.89, "HISS": 0.95, "HSE06, relaxed": 0.88}, "least": {"r²SCAN": 0.67, "HSE06": 0.58, "DD-PBE0": 0.56, "HISS": 0.39, "HSE06, relaxed": 0.59}, "most": {"r²SCAN": 3.11, "HSE06": 3.05, "DD-PBE0": 3.03, "HISS": 3.02, "HSE06, relaxed": 3.05}, "note": "Those that have it needn't be typical."}, "log10 of the rate per second of the lowest hop found at charge +1 (Cl moves to another place), at 100 °C": {"sites": 5, "mean": {"r²SCAN": -11.3, "HSE06": -10.8, "DD-PBE0": -10.8, "HISS": -10.7, "HSE06, relaxed": -10.8}, "standard_deviation": {"r²SCAN": 12.0, "HSE06": 12.0, "DD-PBE0": 11.9, "HISS": 12.6, "HSE06, relaxed": 11.9}}, "log10 of the rate per second of the lowest hop found at charge +1 (Cl moves to another place), at 250 °C": {"sites": 5, "mean": {"r²SCAN": -4.5, "HSE06": -4.2, "DD-PBE0": -4.2, "HISS": -4.1, "HSE06, relaxed": -4.2}, "standard_deviation": {"r²SCAN": 8.6, "HSE06": 8.5, "DD-PBE0": 8.5, "HISS": 9.0, "HSE06, relaxed": 8.5}}, "log10 of the rate per second of the lowest hop found at charge +1 (Cl moves to another place), at 400 °C": {"sites": 5, "mean": {"r²SCAN": -0.8, "HSE06": -0.6, "DD-PBE0": -0.5, "HISS": -0.5, "HSE06, relaxed": -0.5}, "standard_deviation": {"r²SCAN": 6.7, "HSE06": 6.7, "DD-PBE0": 6.6, "HISS": 7.0, "HSE06, relaxed": 6.6}}}